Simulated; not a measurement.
{"formula": "ScRuAs", "space_group": "Ima2", "property": "plasma frequency and Fermi velocity", "method": {"name": "r²SCAN", "program": "The DFT code and BoltzTraP2 26.3.1", "known_error": "In our tests on 28 metals, its plasma frequencies missed the measured ones by 13% in the median and were mostly too high, most of all in the magnets Fe and FeSn, at 1.7 and 2.6 times the measured."}, "notes": ["BoltzTraP2 interpolated the bands from 298 irreducible k-points. The sums over the Fermi surface are at 300 K, without spin–orbit coupling. The plasma frequency is Drude's, unscreened. All electrons are taken to have one mean free path λ, which isn't calculated. Correlations that make electrons heavier are left out."], "caution": "Some of these results are doubtful; see the notes after them.", "values": {"plasma_frequency_eV": 2.71, "rms_fermi_velocity_1e5_m_per_s": 3.65, "resistivity_times_mean_free_path_1e-16_ohm_m2": 26.8, "lowest_plasma_frequency_eV": 0.97, "highest_plasma_frequency_eV": 4.41, "resistivity_times_mean_free_path_along_best_axis_1e-16_ohm_m2": 10.8, "resistivity_times_mean_free_path_along_worst_axis_1e-16_ohm_m2": 131}, "structure": {"cell": {"a": 7.489, "b": 11.56, "c": 6.7}, "sites": [["Sc", "4b", 0.25, 0.0014, 0], ["Sc", "4b", 0.25, 0.214, 0.372], ["Sc", "4b", 0.25, 0.697, 0.8906], ["Ru", "4a", 0, 0, 0.3459], ["Ru", "8c", 0.0207, 0.6222, 0.2113], ["As", "4b", 0.25, 0.0182, 0.5921], ["As", "8c", 0.0015, 0.6668, 0.5887]], "relaxed_in": "r²SCAN", "starting_structure": "a guess, made by putting other elements into another crystal's structure, and relaxing or resizing it with learned potentials"}, "ground_state": {"method": "r²SCAN", "program": "dft", "energy_above_hull_meV_per_atom": 0, "magnetic_order": "none"}, "notes_on_the_results": {"notes": ["The plasma frequency is 4.41 eV along a, 1.26 along c and 0.97 along b, with a root mean square of 2.71. On their own k-mesh, these sums have 0.34 states per eV and atom at the Fermi level.", "The resistivity times λ is 10.8 × 10⁻¹⁶ Ω m² along a, 85.9 along c and 131 along b, with a harmonic mean of 26.8.", "Its free electrons move almost only along one direction. Such a metal often opens a gap by a Peierls distortion, which needs a larger cell or less symmetry than the relaxation allows."]}, "run_times": {"this_property": ["r²SCAN single point with band energies, 5 runs (18 atoms, 180 k-points): from 31 s (bands at 48 k-points) to 2.1 min (bands at 320 k-points) on 16 vCPUs (Intel Xeon), summing to 6.6 min.", "BoltzTraP2, band interpolation and Boltzmann transport, 3 runs (18 atoms): from 2 s (4 bands, 48 irreducible k-points) to 4 s (6 bands, 298 irreducible k-points) on 4 vCPUs (AMD EPYC), summing to 9 s.", "Together these used 1.8 vCPU-hours."]}}